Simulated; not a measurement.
{"formula": "Y9Mg3C2", "space_group": "P-3m1", "property": "plasma frequency and Fermi velocity", "method": {"name": "r²SCAN", "program": "The DFT code and BoltzTraP2 26.3.1", "known_error": "In our tests on 28 metals, its plasma frequencies missed the measured ones by 13% in the median and were mostly too high, most of all in the magnets Fe and FeSn, at 1.7 and 2.6 times the measured."}, "notes": ["BoltzTraP2 interpolated the bands from 3186 irreducible k-points. The sums over the Fermi surface are at 300 K, without spin–orbit coupling. The plasma frequency is Drude's, unscreened. All electrons are taken to have one mean free path λ, which isn't calculated. Correlations that make electrons heavier are left out.", "These are the figures of the magnetic order that is given, and can change much with that order."], "caution": "The crystal's structure or ground state is in some doubt; see the notes after the results.", "values": {"plasma_frequency_eV": 1.67, "rms_fermi_velocity_1e5_m_per_s": 1.73, "resistivity_times_mean_free_path_1e-16_ohm_m2": 36.1, "lowest_plasma_frequency_eV": 1.54, "highest_plasma_frequency_eV": 1.73, "resistivity_times_mean_free_path_along_best_axis_1e-16_ohm_m2": 34.0, "resistivity_times_mean_free_path_along_worst_axis_1e-16_ohm_m2": 41.1, "spin_polarisation_of_current_percent": -21}, "structure": {"cell": {"a": 7.08, "c": 8.676}, "sites": [["Y", "3e", 0.5, 0, 0], ["Y", "6i", 0.1717, 0.8283, 0.3268], ["Mg", "1a", 0, 0, 0], ["Mg", "2d", "1/3", "2/3", 0.6655], ["C", "2d", "1/3", "2/3", 0.1711]], "relaxed_in": "r²SCAN", "starting_structure": "a guess, made by putting other elements into another crystal's structure, and relaxing or resizing it with learned potentials"}, "ground_state": {"method": "r²SCAN", "program": "dft", "energy_above_hull_meV_per_atom": 2, "magnetic_order": "ferromagnetic", "kind_of_order_is_decided_in_this_method": false}, "notes_on_the_results": {"notes": ["The plasma frequency is 1.73 eV in the ab plane and 1.54 along c, with a root mean square of 1.67.", "The resistivity times λ is 34.0 × 10⁻¹⁶ Ω m² in the ab plane and 41.1 along c, with a harmonic mean of 36.1.", "The mean plasma frequency is 1.05 eV for the majority spin and 1.30 eV for the minority spin, which add in squares. In these sums the two spins have 0.16 and 0.80 states per eV and atom, with root-mean-square velocities of 2.65 and 1.47 × 10⁵ m/s. With one relaxation time, the current's spin polarisation is 21%, in favour of the minority spin.", "The remaining notes are on the crystal's structure and ground state.", "The magnetic order is undecided, since a rougher run with opposed spins, which are slight within the atomic spheres, ended near or below parallel spins and wasn't followed up. DFT often gives a metal weak moments that the real one lacks, so this one's may not be real."]}, "run_times": {"this_property": ["r²SCAN single point with band energies, 15 runs (14 atoms, 288 k-points, spin-polarised): from 28 s (bands at 31 k-points) to 96 s (bands at 796 k-points) on 16 vCPUs (AMD EPYC), summing to 16 min.", "BoltzTraP2, band interpolation and Boltzmann transport, 5 runs (14 atoms, 20 bands): from 5 s (31 irreducible k-points) to 13 s (1,117 irreducible k-points) on 4 vCPUs (AMD EPYC), summing to 35 s.", "BoltzTraP2, band interpolation and Boltzmann transport (14 atoms, 20 bands, 3,186 irreducible k-points): 72 s on 32 vCPUs (AMD EPYC).", "Together these used 4.9 vCPU-hours."]}}